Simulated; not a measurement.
{"subject": "Diffusion of C as an interstitial along the Σ3 (111)[1-10] symmetric tilt boundary of RhAl (CsCl type)", "series": ["Interstitials diffusing along the Σ3 (111)[1-10] symmetric tilt boundary of RhAl (CsCl type), in which the moving element changes", "Diffusion of C as an interstitial along grain boundaries of RhAl (CsCl type), in which the boundary changes"], "method": "Plane-wave PAW r²SCAN, at a cutoff of 450 eV, with no spin–orbit coupling, zero-point energy, tunnelling or entropy. The periodic cell has 112 sites and one defect, 8.4 Å from its images. Its size is fixed, as are the atoms at its second boundary, 12.4 Å away. The perfect crystal's cell has 128 sites, and meshes that are about as dense. A learned potential proposed the defect's forms and the hops between them, some of several atoms at once, within about 4.5 Å of the boundary. An optimiser of ours then relaxed on r²SCAN's forces the forms that might be lowest, and the forms and saddles of the lowest routes, aiming at 0.03 eV/Å, on 6 k-points and with a Gaussian smearing of 0.25 eV. Those runs had no spin. Hops in which atoms pass from site to site in a ring round the cell, or that take an antisite about half its width from the rest of the defect, were left out. Each relaxed hop was traced from end to end, in steps that move no atom by more than about 1 Å, so a short one may have no points but its ends and its top. No frequencies were calculated. Each energy is a single point on 39 k-points, with a search for lower electronic states, extrapolated from a smearing of 0.15 eV. There the program solves a few k-points and interpolates to the rest, and the search's trials take a coarser mesh. The other methods are such single points on r²SCAN's deciding structures, on 39 k-points, scaled to their own volume of RhAl: PBEsol (390 eV, lengths × 0.9977) and RPBE (390 eV, lengths × 1.0142). Lengths, charges and moments are r²SCAN's. A route is a chain of hops that carries C on without end, at least partly along the named direction, and its migration barrier is its highest point over that defect's lowest form. Each migration barrier counts from the lowest state in its own cell, so where the boundary binds the mover it can have a higher one than the crystal and still carry more.", "known_errors": "In random cases without a gap, a second search, twice as hard and on another potential, changed the easiest direction's value by 0.03 eV on average (2% of the mean value), and by over 0.1 eV in 4 of 32, and the other direction's by 0.02 eV on average (1% of the mean value), and by over 0.1 eV in 3 of 32. In tests, mostly of metals' grain boundaries, a new search in a cell of about twice the area changed the easiest direction's value by 0.15 eV on average (8% of the mean value), and by over 0.1 eV in 7 of 12, and the other direction's by 0.13 eV on average (6% of the mean value), and by over 0.1 eV in 3 of 11. One ordered boundary or interface at 0 K isn't a real one, which is more disordered and has many routes.", "lab_check": "Too few measurements could be compared to pass or fail our migration barriers in conducting compounds. The mean error of r²SCAN was 1.56 eV for 3 loosely measured activation energies of guests in films of TiN (205% of their size, with all of ours too high). Such measurements disagree widely, and a film may have open gaps between its grains.", "clean_boundary": {"method": "r²SCAN", "crystal": "CsCl type", "sigma": 3, "disorientation_deg": 60.0, "energy_J_m2": 1.667, "excess_volume_A": 0.4, "work_of_separation_J_m2": 3.26, "roomiest_hole_radius_A": 2.08, "roomiest_hole_radius_in_the_bulk_A": 1.67, "repeat_in_coincidence_cells": 1, "found_by": "A search of 989 trials on interatomic potentials, ranked by the learned PET-MAD, varied the grains' slide, the boundary's number of atoms and its repeat, at the crystal's composition. r²SCAN relaxed the lowest candidates, and this is the lowest of those that ended soundly, or the simplest that ties with it."}, "in_the_perfect_crystal": [{"defect": "C as an interstitial", "searched": {"PET-MAD": {"starts": 23, "forms": 2, "paths": 14}, "r²SCAN": {"forms": 2, "paths": 1}}, "forms": [{"form": "A", "C": {"neighbours_A": {"Al": [1.84, 1.85], "Rh": [2.13, 2.13, 2.13, 2.13]}, "next_atom_beyond_those_A": 3.35, "Voronoi_volume_A3": 8.4, "Bader_charge_e": -1.79}, "over_the_lowest_form_eV": {"r²SCAN": 0.0}}, {"form": "B", "C": {"neighbours_A": {"Rh": [1.88, 1.88], "Al": [2.1, 2.1, 2.1, 2.1]}, "next_atom_beyond_those_A": 3.33, "Voronoi_volume_A3": 8.2, "Bader_charge_e": -2.07}, "over_the_lowest_form_eV": {"r²SCAN": 0.41}}], "main_hops": [{"hop": 1, "between_forms": ["A", "B"], "atoms_that_move_A": [["C", 1.49]], "C_at_the_top": {"neighbours_A": {"Rh": [1.92, 1.92], "Al": [1.94, 1.94]}, "next_atom_beyond_those_A": 2.41, "Voronoi_volume_A3": 8.7, "Bader_charge_e": -1.85}, "top_over_its_two_ends_eV": {"r²SCAN": [0.16]}}], "lowest_route_in_any_direction": {"hops_in_a_repeat": 2, "repeat_A": 2.98, "highest_hop": 1}}], "at_the_boundary": [{"defect": "C as an interstitial", "searched": {"PET-MAD": {"starts": 37, "forms": 5, "paths": 30}, "r²SCAN": {"forms": 2, "paths": 2}}, "forms": [{"form": "A", "C": {"height_A": 0.0, "neighbours_A": {"Al": [1.98, 1.98], "Rh": [2.08, 2.08, 2.2, 2.21]}, "next_atom_beyond_those_A": 3.4, "Voronoi_volume_A3": 9.5}, "over_the_lowest_form_eV": {"r²SCAN": 0.0}}, {"form": "B", "C": {"height_A": 0.91, "neighbours_A": {"Al": [1.91, 2.15, 2.19], "Rh": [1.97, 2.26, 2.26]}, "next_atom_beyond_those_A": 3.11, "Voronoi_volume_A3": 10.4}, "over_the_lowest_form_eV": {"r²SCAN": 0.67}}], "main_hops": [{"hop": 1, "between_forms": ["A", "B"], "atoms_that_move_A": [["C", 1.62]], "C_at_the_top": {"height_A": 0.67, "neighbours_A": {"Al": [1.92, 2.13, 2.35], "Rh": [1.92, 2.07]}, "next_atom_beyond_those_A": 2.83, "Voronoi_volume_A3": 10.7}, "top_over_its_two_ends_eV": {"r²SCAN": [0.81, 0.14]}, "top_over_the_lowest_form_eV": {"r²SCAN": 0.81}}, {"hop": 2, "between_forms": ["A", "A"], "atoms_that_move_A": [["C", 1.8]], "C_at_the_top": {"height_A": 0.2, "neighbours_A": {"Rh": [1.95, 1.96, 2.01]}, "next_atom_beyond_those_A": 2.42, "Voronoi_volume_A3": 10.3}, "top_over_its_two_ends_eV": {"r²SCAN": [0.9, 0.9]}, "top_over_the_lowest_form_eV": {"r²SCAN": 0.9}}], "lowest_route_along_[1-10]": {"hops_in_a_repeat": 3, "repeat_A": {"[1-10]": 2.11, "[11-2]": 3.65}, "highest_hop": 2, "migration_barrier_eV": {"r²SCAN": 0.9, "PBEsol": 0.77, "RPBE": 0.78}}, "lowest_route_along_[11-2]": {"hops_in_a_repeat": 3, "repeat_A": {"[1-10]": 2.11, "[11-2]": 3.65}, "highest_hop": 2, "migration_barrier_eV": {"r²SCAN": 0.9, "PBEsol": 0.77, "RPBE": 0.78}}}], "result": {"along [1-10]": {"migration_barrier_eV": {"r²SCAN": 0.9, "PBEsol": 0.77, "RPBE": 0.78}}, "along [11-2]": {"migration_barrier_eV": {"r²SCAN": 0.9, "PBEsol": 0.77, "RPBE": 0.78}}, "segregation_energy_eV_negative_if_bound": {"r²SCAN": -2.16, "PBEsol": -2.14, "RPBE": -1.9}, "easiest_top_over_the_lowest_state_in_the_perfect_crystal_eV": {"r²SCAN": -1.26, "PBEsol": -1.37, "RPBE": -1.11}, "easiest_direction_less_the_perfect_crystal_eV": {"r²SCAN": 0.33, "PBEsol": 0.24, "RPBE": 0.31}, "with_the_segregation_energy_counted": {"about": "That difference plus the segregation energy is the change in the activation energy of the flux that this defect carries, while it's dilute and in equilibrium with the perfect crystal. A strongly bound one soon fills its sites, and then gains less. Another defect may carry more.", "easiest_direction_less_the_perfect_crystal_eV": {"r²SCAN": -1.82, "PBEsol": -1.9, "RPBE": -1.58}, "agreement": "The methods agree on the sign. In r²SCAN, PBEsol and RPBE that flux has a lower activation energy along the boundary. They span 0.32 eV, or 17% of the largest."}, "log10_rates": {"about": "The common logarithm of (kT/h) exp(−E/kT), per second, with that migration barrier as E. The prefactor is assumed, and entropies and correlation are left out, so it may be off by a few powers of ten. It's for a defect that is already there.", "at_100_C": {"easiest direction": {"r²SCAN": 0.7, "PBEsol": 2.5, "RPBE": 2.4, "spread": 1.8}, "perfect crystal": {"r²SCAN": 5.3, "PBEsol": 5.7, "RPBE": 6.5, "spread": 1.2}}, "at_400_C": {"easiest direction": {"r²SCAN": 6.4, "PBEsol": 7.4, "RPBE": 7.3, "spread": 1.0}, "perfect crystal": {"r²SCAN": 9.0, "PBEsol": 9.2, "RPBE": 9.6, "spread": 0.6}}}}, "structures": {"of": "C as an interstitial, at the boundary, relaxed in r²SCAN", "cell_A": [[8.4246, 0.0, 0.0], [4.2123, 7.2959, 0.0], [0.0, 0.0, 24.8671]], "boundary_at_z_A": 12.43, "symbols": "Rh Al Rh Rh Al Rh Al Rh Rh Al Rh Al Rh Rh Al Rh Al Rh Rh Al Al Rh Al Rh Al Rh Al Rh Al Rh Al Rh Al Rh Al Rh Al Rh Al Rh Al Rh Al Al Rh Al Rh Al Rh Al Rh Al Rh Al Rh Al Rh Al Rh Al Rh Al Rh Al Rh Al Al Rh Al Rh Al Rh Al Rh Al Rh Al Rh Al Rh Al Rh Al Rh Al Rh Al Rh Al Al Rh Al Rh Al Rh Al Rh Al Rh Al Rh Al Rh Al Rh Al Rh Al Rh Al Rh Al C", "lowest_form_A": [[2.11, 1.22, 0.0], [0.0, 0.0, 1.22], [4.21, 2.43, 1.93], [4.21, 2.43, 22.93], [0.0, 0.0, 23.64], [4.21, 4.86, 0.0], [2.11, 3.65, 1.22], [6.32, 6.08, 1.93], [6.32, 6.08, 22.93], [2.11, 3.65, 23.64], [6.32, 1.22, 0.0], [4.21, 0.0, 1.22], [8.43, 2.43, 1.93], [8.43, 2.43, 22.93], [4.21, 0.0, 23.64], [8.43, 4.86, 0.0], [6.32, 3.65, 1.22], [10.53, 6.08, 1.93], [10.53, 6.08, 22.93], [6.32, 3.65, 23.64], [2.11, 1.22, 2.7], [0.0, -0.0, 3.67], [4.21, 2.43, 4.47], [2.11, 1.21, 5.35], [0.0, -0.0, 6.2], [4.21, 2.42, 7.06], [2.11, 1.21, 7.94], [0.02, 0.01, 8.74], [4.19, 2.44, 9.7], [2.1, 1.22, 10.63], [-0.1, 0.01, 11.2], [4.02, 2.64, 12.43], [-0.1, 0.01, 13.67], [2.1, 1.21, 14.23], [4.19, 2.44, 15.17], [0.02, 0.02, 16.13], [2.11, 1.21, 16.92], [4.21, 2.42, 17.81], [0.0, -0.0, 18.66], [2.11, 1.21, 19.52], [4.21, 2.43, 20.4], [0.0, -0.0, 21.19], [2.11, 1.22, 22.16], [4.21, 4.86, 2.7], [2.11, 3.65, 3.67], [6.32, 6.08, 4.47], [4.21, 4.86, 5.35], [2.1, 3.64, 6.2], [6.32, 6.08, 7.06], [4.21, 4.86, 7.93], [2.1, 3.62, 8.74], [6.3, 6.08, 9.7], [4.18, 4.88, 10.45], [2.04, 3.72, 11.2], [6.04, 6.12, 12.43], [2.04, 3.72, 13.67], [4.18, 4.88, 14.41], [6.3, 6.08, 15.17], [2.1, 3.62, 16.13], [4.21, 4.86, 16.93], [6.32, 6.08, 17.81], [2.1, 3.64, 18.66], [4.21, 4.86, 19.52], [6.32, 6.08, 20.4], [2.11, 3.65, 21.2], [4.21, 4.86, 22.16], [6.32, 1.22, 2.7], [4.21, -0.0, 3.67], [8.42, 2.43, 4.47], [6.32, 1.21, 5.35], [4.21, -0.0, 6.21], [8.42, 2.43, 7.06], [6.32, 1.22, 7.93], [4.2, 0.0, 8.76], [8.42, 2.43, 9.72], [6.3, 1.24, 10.45], [4.34, -0.08, 11.2], [8.33, 2.48, 12.43], [4.35, -0.08, 13.67], [6.3, 1.24, 14.41], [8.42, 2.43, 15.15], [4.2, 0.0, 16.11], [6.32, 1.22, 16.94], [8.42, 2.43, 17.8], [4.21, -0.0, 18.66], [6.32, 1.21, 19.52], [8.42, 2.43, 20.39], [4.21, -0.0, 21.19], [6.32, 1.22, 22.16], [8.42, 4.86, 2.7], [6.32, 3.65, 3.67], [10.53, 6.08, 4.47], [8.43, 4.86, 5.35], [6.32, 3.64, 6.2], [10.53, 6.08, 7.06], [8.42, 4.86, 7.93], [6.31, 3.65, 8.74], [10.53, 6.08, 9.66], [8.39, 4.86, 10.45], [6.28, 3.67, 11.2], [10.52, 6.08, 12.43], [6.28, 3.67, 13.67], [8.39, 4.86, 14.42], [10.53, 6.08, 15.2], [6.31, 3.65, 16.13], [8.42, 4.86, 16.94], [10.53, 6.08, 17.81], [6.32, 3.64, 18.66], [8.43, 4.86, 19.52], [10.53, 6.08, 20.4], [6.32, 3.65, 21.2], [8.42, 4.86, 22.16], [3.0, 0.69, 12.43]], "top_of_the_easiest_route_A": [[2.11, 1.22, 0.0], [0.0, 0.0, 1.22], [4.21, 2.43, 1.93], [4.21, 2.43, 22.93], [0.0, 0.0, 23.64], [4.21, 4.86, 0.0], [2.11, 3.65, 1.22], [6.32, 6.08, 1.93], [6.32, 6.08, 22.93], [2.11, 3.65, 23.64], [6.32, 1.22, 0.0], [4.21, 0.0, 1.22], [8.43, 2.43, 1.93], [8.43, 2.43, 22.93], [4.21, 0.0, 23.64], [8.43, 4.86, 0.0], [6.32, 3.65, 1.22], [10.53, 6.08, 1.93], [10.53, 6.08, 22.93], [6.32, 3.65, 23.64], [2.11, 1.22, 2.7], [0.02, 0.01, 3.67], [4.24, 2.44, 4.46], [2.14, 1.23, 5.34], [0.04, 0.02, 6.2], [4.26, 2.46, 7.06], [2.16, 1.24, 7.92], [0.09, 0.04, 8.74], [4.29, 2.47, 9.64], [2.2, 1.26, 10.72], [0.03, 0.01, 11.2], [4.4, 2.53, 12.22], [-0.14, -0.09, 13.68], [1.93, 1.11, 14.35], [4.16, 2.39, 15.19], [-0.06, -0.04, 16.15], [2.05, 1.18, 16.97], [4.17, 2.4, 17.81], [-0.04, -0.03, 18.67], [2.07, 1.2, 19.53], [4.19, 2.42, 20.4], [-0.02, -0.01, 21.2], [2.1, 1.21, 22.17], [4.22, 4.87, 2.7], [2.12, 3.66, 3.67], [6.34, 6.09, 4.47], [4.25, 4.88, 5.35], [2.14, 3.67, 6.2], [6.37, 6.11, 7.06], [4.27, 4.9, 7.93], [2.17, 3.66, 8.75], [6.39, 6.14, 9.7], [4.3, 4.9, 10.46], [2.18, 3.78, 11.2], [6.37, 6.13, 12.42], [2.05, 3.64, 13.68], [4.16, 4.8, 14.38], [6.25, 6.02, 15.18], [2.05, 3.59, 16.12], [4.16, 4.83, 16.93], [6.27, 6.04, 17.81], [2.07, 3.62, 18.66], [4.18, 4.84, 19.52], [6.3, 6.06, 20.4], [2.09, 3.64, 21.2], [4.2, 4.86, 22.16], [6.33, 1.22, 2.7], [4.23, 0.01, 3.67], [8.45, 2.44, 4.47], [6.35, 1.23, 5.35], [4.25, 0.02, 6.2], [8.48, 2.45, 7.06], [6.38, 1.24, 7.93], [4.25, 0.04, 8.75], [8.51, 2.45, 9.71], [6.4, 1.26, 10.46], [4.37, -0.01, 11.2], [8.5, 2.44, 12.42], [4.19, -0.06, 13.68], [6.24, 1.2, 14.38], [8.34, 2.4, 15.18], [4.14, -0.02, 16.12], [6.26, 1.18, 16.93], [8.37, 2.41, 17.81], [4.17, -0.03, 18.66], [6.28, 1.2, 19.52], [8.4, 2.42, 20.4], [4.19, -0.01, 21.2], [6.31, 1.21, 22.16], [8.43, 4.87, 2.7], [6.34, 3.66, 3.67], [10.56, 6.09, 4.47], [8.45, 4.88, 5.34], [6.36, 3.67, 6.2], [10.57, 6.1, 7.05], [8.48, 4.89, 7.92], [6.39, 3.68, 8.73], [10.62, 6.12, 9.66], [8.5, 4.9, 10.45], [6.47, 3.73, 11.18], [10.54, 6.08, 12.42], [6.3, 3.63, 13.64], [8.38, 4.83, 14.4], [10.48, 6.04, 15.2], [6.27, 3.61, 16.12], [8.38, 4.83, 16.93], [10.48, 6.05, 17.81], [6.28, 3.62, 18.66], [8.4, 4.84, 19.52], [10.51, 6.06, 20.4], [6.3, 3.64, 21.2], [8.42, 4.86, 22.16], [2.73, 1.57, 12.64]]}, "run_times": ["search for forms and paths on the learned potential PET-MAD (113 atoms): 451 s on 16 vCPUs (AMD EPYC).", "r²SCAN relaxations of forms, paths and saddles in the DFT code, 7 runs (113 to 129 atoms): 266 to 647 s each on 8 vCPUs (AMD EPYC, Intel Xeon).", "search for forms and paths on the learned potential PET-MAD, 6 runs (113 to 129 atoms): 2 to 732 s each on 8 vCPUs (AMD EPYC).", "r²SCAN single point, with a search for lower electronic states, in the DFT code, 5 runs (112 to 113 atoms): 588 to 931 s each on 8 vCPUs (AMD EPYC, Intel Xeon).", "PBEsol stresses of the perfect crystal, for its lattice, in the DFT code (2 atoms): 10 s on 16 vCPUs (AMD EPYC).", "PBEsol single point, with a search for lower electronic states, in the DFT code, 3 runs (112 to 113 atoms): 292 to 469 s each on 8 vCPUs (Intel Xeon).", "RPBE stresses of the perfect crystal, for its lattice, in the DFT code (2 atoms): 8 s on 16 vCPUs (AMD EPYC).", "RPBE single point, with a search for lower electronic states, in the DFT code, 3 runs (112 to 113 atoms): 252 to 476 s each on 8 vCPUs (AMD EPYC, Intel Xeon).", "r²SCAN single point, with a search for lower electronic states, in the DFT code, 3 runs (129 atoms): 30 to 36 s each on one H100.", "PBEsol single point, with a search for lower electronic states, in the DFT code, 3 runs (128 to 129 atoms): 22 to 25 s each on one H100.", "RPBE single point, with a search for lower electronic states, in the DFT code, 3 runs (128 to 129 atoms): 19 to 26 s each on one H100.", "r²SCAN single point, with a search for lower electronic states, in the DFT code (128 atoms): 207 s on 16 vCPUs (AMD EPYC)."]}